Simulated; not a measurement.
{"series": "Wet etching of Si(OH)₃–OH by H₃O⁺ (hydrolysis)", "what_changes": "the number of explicit waters", "about": "These values are gathered from the members' own records, and the series may have further members that aren't given here. A pair of members is compared in the methods that have both. The methods disagree on it if two put it in opposite orders, each by more than any stated margin, and it's otherwise too close to tell if one is within that margin. Signs are counted likewise. A percentage is null where the mean size is within the margin. Agreement between methods doesn't show that they're right.", "quantities": [{"quantity": "the free-energy barrier at 25 °C, in kJ/mol, as the largest rise from the separate reactants, their complex or an intermediate", "methods_and_checks": ["Each cluster is a free molecule, whose name gives the bond that breaks after a dash, or as atoms 1 and 2 of its SMILES, and one step's rate isn't a film's etch rate. The functionals' values are def2-TZVPD single points by PySCF 2.15.1, in SMD water unless another continuum is named, on B3LYP-D4's structures, which a learned potential proposed, and with B3LYP-D4's vibrations. Any CCSD(T) is Psi4 1.11's DLPNO, with MP2's correction to the basis limit and ωB97M-V's solvation. The separate reactants are the cluster alone, and the etchant with its waters, each at 1 mol/L but for water, which is pure. Every method's barrier is along the path whose top is the lowest found by ωB97M-V, though it may start from a minimum beside that path, and every method's highest free energy is on that same path, which needn't be the lowest by the other methods. These calculations missed their check against measurements. ωB97M-V's barriers are 13 kJ/mol (17%) off on average for molecules in water, and order 49 of 53 clearly different pairs rightly, but its differences are about as far off as the measured ones are large. Against films' etch rates it's 27 kJ/mol (30%) off for Si, Ge and their compounds, and 44 (54%) too low for metals' oxides. It orders only 24 of 35 clear pairs of films rightly, and wrongly makes nitride faster than silica in dilute HF, and Ge slower than Si in H₂O₂.", {"for": ["no further water molecules", "1 further water molecule"], "about": "The continuum alone hydrates a small ion too weakly, so with few waters the separate reactants lie too high, by tens of kJ/mol where there are none, and the levels above them are too low. The barrier can still be much higher, with so little water to carry a proton or hydrate the group that leaves."}, "Water's own path also runs in such a bath, so a barrier above water's doesn't mean that this etchant slows the step.", {"for": ["2 further water molecules", "3 further water molecules", "4 further water molecules", "6 further water molecules"], "about": "H₃O⁺ has to stay beside the bond, and one of its own few waters attacks, so its barrier is probably higher than in a bath. "}], "members": [{"member": "no further water molecules", "note": "Associative.", "ωB97M-V": 46.2, "PBE0-D3(BJ)": 52.3, "r²SCAN-D4": 51.8, "LC-ωPBE-D3(BJ)": 49.8, "CCSD(T)": 48.2, "ωB97M-V in C-PCM": 39.1}, {"member": "1 further water molecule", "note": "Associative.", "ωB97M-V": 55.9, "PBE0-D3(BJ)": 60.5, "r²SCAN-D4": 60.2, "LC-ωPBE-D3(BJ)": 59.3, "CCSD(T)": 58.6, "ωB97M-V in C-PCM": 48.5}, {"member": "2 further water molecules", "note": "Associative.", "PBE0-D3(BJ)": 57.8, "r²SCAN-D4": 55.5, "LC-ωPBE-D3(BJ)": 59.3, "CCSD(T)": 60.8}, {"member": "3 further water molecules", "note": "Associative.", "PBE0-D3(BJ)": 68.3, "r²SCAN-D4": 64.9, "LC-ωPBE-D3(BJ)": 69.1, "CCSD(T)": 72.2, "ωB97M-V in C-PCM": 64.9}, {"member": "4 further water molecules", "note": "Associative.", "ωB97M-V": 68.9, "PBE0-D3(BJ)": 67.4, "r²SCAN-D4": 60.4}, {"member": "6 further water molecules", "note": "Associative.", "r²SCAN-D4": 60.3, "LC-ωPBE-D3(BJ)": 72.9, "ωB97M-V in C-PCM": 66.5}]}, {"quantity": "the path's highest free energy above the separate reactants at 25 °C, in kJ/mol", "methods_and_checks": ["Each cluster is a free molecule, whose name gives the bond that breaks after a dash, or as atoms 1 and 2 of its SMILES, and one step's rate isn't a film's etch rate. The functionals' values are def2-TZVPD single points by PySCF 2.15.1, in SMD water unless another continuum is named, on B3LYP-D4's structures, which a learned potential proposed, and with B3LYP-D4's vibrations. Any CCSD(T) is Psi4 1.11's DLPNO, with MP2's correction to the basis limit and ωB97M-V's solvation. The separate reactants are the cluster alone, and the etchant with its waters, each at 1 mol/L but for water, which is pure. Every method's barrier is along the path whose top is the lowest found by ωB97M-V, though it may start from a minimum beside that path, and every method's highest free energy is on that same path, which needn't be the lowest by the other methods. These calculations missed their check against measurements. ωB97M-V's barriers are 13 kJ/mol (17%) off on average for molecules in water, and order 49 of 53 clearly different pairs rightly, but its differences are about as far off as the measured ones are large. Against films' etch rates it's 27 kJ/mol (30%) off for Si, Ge and their compounds, and 44 (54%) too low for metals' oxides. It orders only 24 of 35 clear pairs of films rightly, and wrongly makes nitride faster than silica in dilute HF, and Ge slower than Si in H₂O₂.", {"for": ["no further water molecules", "1 further water molecule"], "about": "The continuum alone hydrates a small ion too weakly, so with few waters the separate reactants lie too high, by tens of kJ/mol where there are none, and the levels above them are too low. The barrier can still be much higher, with so little water to carry a proton or hydrate the group that leaves."}, "Water's own path also runs in such a bath, so a barrier above water's doesn't mean that this etchant slows the step.", {"for": ["2 further water molecules", "3 further water molecules", "4 further water molecules", "6 further water molecules"], "about": "H₃O⁺ has to stay beside the bond, and one of its own few waters attacks, so its barrier is probably higher than in a bath. "}], "members": [{"member": "no further water molecules", "ωB97M-V": 45.1, "PBE0-D3(BJ)": 44.6, "r²SCAN-D4": 45.2, "LC-ωPBE-D3(BJ)": 46.3, "CCSD(T)": 48.2, "ωB97M-V in C-PCM": 26.3}, {"member": "1 further water molecule", "ωB97M-V": 55.9, "PBE0-D3(BJ)": 60.5, "r²SCAN-D4": 60.2, "LC-ωPBE-D3(BJ)": 59.3, "CCSD(T)": 58.6, "ωB97M-V in C-PCM": 48.5}, {"member": "2 further water molecules", "PBE0-D3(BJ)": 57.8, "r²SCAN-D4": 55.5, "LC-ωPBE-D3(BJ)": 59.3, "CCSD(T)": 60.8}, {"member": "3 further water molecules", "PBE0-D3(BJ)": 68.3, "r²SCAN-D4": 64.9, "LC-ωPBE-D3(BJ)": 69.1, "CCSD(T)": 72.2, "ωB97M-V in C-PCM": 64.9}, {"member": "4 further water molecules", "ωB97M-V": 68.9, "PBE0-D3(BJ)": 67.4, "r²SCAN-D4": 60.4}, {"member": "6 further water molecules", "r²SCAN-D4": 60.3, "LC-ωPBE-D3(BJ)": 72.9, "ωB97M-V in C-PCM": 66.5}]}]}